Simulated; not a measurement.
{"formula": "RaLaAlO4", "space_group": "P2_12_12_1", "property": "orbital make-up of the electronic states", "method": {"name": "r²SCAN, with Löwdin's projections of the states", "program": "our DFT code", "known_error": "In our tests on 61 crystals, our DFT code and VASP agreed within 0.05 eV on a centre and 1 point on a share nine times in ten, but another choice of orbitals often changes a share by 10 to 60% of itself, and typically moves a centre by 0.1 eV, or by 0.3 for an early metal's d and 0.7 for a metal's p."}, "notes": ["Our DFT code projects the states on free atoms' orbitals, made orthogonal by Löwdin's method, and our own script averages over energy, so counts and shares are approximate.", "A shell's centre is the mean energy of the middle 80% of its filled states, over all its element's atoms, and its marks are the means around their 10% and 90% points. Its count includes its share of the bonds, so a formally empty shell has one too.", "What a shell has below the lowest energy that is counted, as in the 2s bands of N, O and F, is left out, so its count can be short.", "Energies are from the valence-band top, and states are counted down to −12 eV. A shell may have gaps between its marks, so its centre is a mean and needn't be a level. Weight in a distant band can pull a mark far out, and the centre too.", "The shares of the highest filled and the lowest empty state are means over any states that are degenerate with them. Those within 0.3 eV can differ, since a flatter band nearby can outweigh that state.", "The rest of the states lies in shells that aren't named, such as most elements' outer s, or in no orbital, as between the atoms. At the lowest empty state it is so large that the named shells are a poor description. Most metals' empty p shells aren't projected on, so their neighbours' counts and shares take in part of that weight.", "The empty d shell of Ra is projected on for the shares, and not for the counts.", "The d shells of Ra and La are wide enough to take in part of the neighbours' states, so their weight in the filled states can be too high.", "The f shell of La is empty in the free atom, so its count is mixed in from other states, and its weight in the filled states depends much on the projection.", "r²SCAN puts the empty f levels of La too low, so their share of the lowest empty states can be too high.", "The values leave out spin–orbit coupling.", "The remaining notes are on the crystal's structure and ground state.", "Nearly all the compounds of Ra from which the hull is built are copies of like elements' compounds, so a missing competing phase is likelier than usual.", "The gap in r²SCAN is typically 20 to 30% too narrow, by our tests."], "structure": {"cell": {"a": 5.884, "b": 7.38, "c": 9.922}, "sites": [["Ra", "4a", 0.0097, 0.0833, 0.4178], ["La", "4a", 0.0111, 0.2473, 0.8028], ["Al", "4a", 0.0197, 0.5254, 0.4179], ["O", "4a", 0.0051, 0.4224, 0.5793], ["O", "4a", 0.131, 0.7419, 0.449], ["O", "4a", 0.2386, 0.4281, 0.3181], ["O", "4a", 0.2401, 0.9899, 0.1688]], "relaxed_in": "r²SCAN", "starting_structure": "a guess, made by putting other elements into another crystal's structure, with its cell estimated from like compounds, by learned potentials and a fit to DFT's volumes"}, "values": {"filled_shells": {"La 5d": {"electrons_per_atom": 1.2, "centre_eV": -2.1, "lower_mark_eV": -4.6, "upper_mark_eV": -0.8}, "La 4f": {"electrons_per_atom": 0.2, "centre_eV": -1.21, "lower_mark_eV": -2.9, "upper_mark_eV": -0.3}, "Al 3p": {"electrons_per_atom": 0.7, "centre_eV": -2.55, "lower_mark_eV": -6.5, "upper_mark_eV": -1.4}, "O 2p": {"electrons_per_atom": 5.1, "centre_eV": -1.42, "lower_mark_eV": -3.2, "upper_mark_eV": -0.3}}, "shares_within_0.3_eV_of_the_valence_band_top_percent": {"O 2p": 93, "Ra 6d": 1, "La 5d": 1, "La 4f": 1, "the rest": 4}, "shares_within_0.3_eV_of_the_conduction_band_bottom_percent": {"La 5d": 36, "La 4f": 35, "Ra 6d": 15, "O 2p": 5, "Al 3p": 1, "the rest": 8}, "shares_of_the_highest_filled_state_percent": {"O 2p": 94, "La 5d": 1, "Ra 6d": 1, "La 4f": 1, "the rest": 4}, "shares_of_the_lowest_empty_state_percent": {"La 5d": 24, "La 4f": 19, "Ra 6d": 4, "O 2p": 4, "Al 3p": 2, "the rest": 48}}, "ground_state": {"method": "r²SCAN", "program": "our DFT code", "energy_above_hull_meV_per_atom": 0, "magnetic_order": "none"}, "run_times": {"this_property": ["Our DFT code, r²SCAN single point with density of states, 2 runs (28 atoms, 60 k-points, 480-point k-mesh for the density of states): 2.8 to 3.5 min each on 16 vCPUs (Intel Xeon).", "Of these, the runs added for the analysis of the shells (methods run: r²SCAN) used 44 vCPU-minutes.", "Of these, the runs added for the analysis of the band edges (methods run: r²SCAN) used 56 vCPU-minutes.", "A calculation may also rest on runs that weren't added for it."]}}